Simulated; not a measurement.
{"subject": "Diffusion of the Mo vacancy along the coincidence interface of tetragonal MoSi2(110) with bcc Ta(110)", "series": ["Vacancies, alone or with a guest, diffusing along the coincidence interface of tetragonal MoSi2(110) with bcc Ta(110), in which the moving element changes", "Diffusion of the Mo vacancy along interfaces of MoSi2 (C11b), in which the liner or cap changes"], "method": "Plane-wave PAW r²SCAN, at a cutoff of 450 eV, with no spin–orbit coupling, zero-point energy, tunnelling or entropy. The periodic cell has 164 sites and one defect, 9.1 Å from its images. Its size is fixed, as are the atoms at its second interface, 13.6 Å away through the MoSi2 and 9.5 Å on the other side. The perfect crystal's cell has 81 sites, and meshes that are about as dense. The perfect crystal's lowest form was also relaxed in r²SCAN in a cell of 432 sites. That changes its lowest energy by +0.00 eV in r²SCAN, +0.00 eV in PBEsol and +0.00 eV in RPBE, and the segregation energies count from there. The perfect crystal's barriers are still the smaller cell's. A learned potential proposed the defect's forms and the hops between them, some of several atoms at once, from 4.5 Å into the MoSi2, where heights are negative, to 1.0 Å beyond the interface. An optimiser of ours then relaxed on r²SCAN's forces the forms that might be lowest, and the forms and saddles of the lowest routes, aiming at 0.03 eV/Å, on 4 k-points and with a Gaussian smearing of 0.25 eV. Those runs had no spin. For some lesser hop it found only a path that stays under the route's top, and no saddle. Each relaxed hop was traced from end to end, in steps that move no atom by more than about 1 Å, so a short one may have no points but its ends and its top. No frequencies were calculated. Each energy is a single point on 22 k-points, with a search for lower electronic states, extrapolated from a smearing of 0.15 eV. There the program solves a few k-points and interpolates to the rest, and the search's trials take a coarser mesh. The other methods are such single points on r²SCAN's deciding structures, on 22 k-points, scaled to their own volume of MoSi2: PBEsol (300 eV, lengths × 0.9978) and RPBE (300 eV, lengths × 1.0101). Lengths, charges and moments are r²SCAN's. A route is a chain of hops that carries the defect on without end, at least partly along the named direction, and its migration barrier is its highest point over that defect's lowest form. Either element could hop into the vacancy, making antisites near it (up to three in the search's starts), so the defect is any such group that lacks one Mo atom, and it travels whole. Routes that need a second vacancy are left out. The clean interface has the crystal's composition, and a strongly bound defect may mean that a real one doesn't. Each migration barrier counts from the lowest state in its own cell, so where the interface binds the mover it can have a higher one than the crystal and still carry more.", "known_errors": "In random cases without a gap, a second search, twice as hard and on another potential, changed the easiest direction's value by 0.03 eV on average (2% of the mean value), and by over 0.1 eV in 4 of 32, and the other direction's by 0.02 eV on average (1% of the mean value), and by over 0.1 eV in 3 of 32. In tests, mostly of metals' grain boundaries, a new search in a cell of about twice the area changed the easiest direction's value by 0.15 eV on average (8% of the mean value), and by over 0.1 eV in 7 of 12, and the other direction's by 0.13 eV on average (6% of the mean value), and by over 0.1 eV in 3 of 11. One ordered boundary or interface at 0 K isn't a real one, which is more disordered and has many routes. In MoSi2 and WSi2 a defect's energy can converge slowly with the cell's size. So a weak binding's sign may differ at a lower coverage. ", "lab_check": "This sort missed its lab check, of activation energies along wires' interfaces. Differences between liners or caps were off by 0.39 eV, or 128% of their measured size. Real liners and caps are often amorphous, and ours are crystals.", "clean_interface": {"method": "r²SCAN", "surface_cells_of_wire_and_partner": [3, 7], "angle_between_their_shortest_lattice_vectors_deg": 24.7, "wire_strain_percent": 0, "partner_principal_strains_percent": [1.4, -3.1], "wire_thickness_A": 13.6, "partner_thickness_A": 9.4, "wire_atoms_in_a_full_layer": 18, "wire_atoms_added_at_the_interface": 0, "wires_outer_layers": [{"atoms": 18, "spacing_from_the_partners_first_layer_A": 2.33}], "pairs_across_the_interface": {"Mo-Ta": {"shortest_A": 2.72, "within_3.89_A": {"pairs_per_nm2": 18.8, "mean_A": 3.07}}, "Si-Ta": {"shortest_A": 2.63, "within_3.37_A": {"pairs_per_nm2": 26.4, "mean_A": 2.77}}}, "work_of_separation_J_m2": 4.39, "work_of_parting_one_layer_within_the_wire_J_m2": 3.89, "found_by": "learned potentials' searches over translations and the number of the wire's formula units, with the lowest forms relaxed in r²SCAN. The orientation and termination were chosen, and the interface was kept sharp."}, "in_the_perfect_crystal": [{"defect": "the Mo vacancy", "searched": {"PET-MAD": {"starts": 284, "forms": 222, "paths": 135}, "r²SCAN": {"forms": 8, "paths": 4, "further_tops_looked_at": 9}}, "forms": [{"form": "A", "emptiest_Mo_site_before_it_was_emptied": {"neighbours_A": {"Si": [2.6, 2.6, 2.6, 2.6, 2.6, 2.6, 2.6, 2.6, 2.62, 2.62], "Mo": [3.2, 3.2, 3.2, 3.2]}, "next_atom_beyond_those_A": 4.14, "Voronoi_volume_A3": 13.3}, "nearest_atom_to_that_site_now_A": 2.54, "over_the_lowest_form_eV": {"r²SCAN": 0.0}}, {"form": "B", "antisites": ["Si on Mo, 2.6 Å from the empty site"], "element_of_the_empty_site": "Si", "emptiest_Si_site_before_it_was_emptied": {"neighbours_A": {"Si": [2.58, 2.63, 2.63, 2.63, 2.63, 3.2, 3.2, 3.2, 3.2], "Mo": [2.6, 2.6, 2.6, 2.6, 2.62]}, "next_atom_beyond_those_A": 4.11, "Voronoi_volume_A3": 13.4}, "nearest_atom_to_that_site_now_A": 2.43, "over_the_lowest_form_eV": {"r²SCAN": 2.74}}, {"form": "C", "antisites": ["Si on Mo, 5.2 Å from the empty site"], "element_of_the_empty_site": "Si", "emptiest_Si_site_before_it_was_emptied": {"neighbours_A": {"Si": [2.58, 2.63, 2.63, 2.63, 2.63, 3.2, 3.2, 3.2, 3.2], "Mo": [2.6, 2.6, 2.6, 2.6, 2.62]}, "next_atom_beyond_those_A": 4.11, "Voronoi_volume_A3": 13.4}, "nearest_atom_to_that_site_now_A": 1.96, "over_the_lowest_form_eV": {"r²SCAN": 2.91}}, {"form": "D", "antisites": ["Si on Mo, 4.1 Å from the empty site"], "element_of_the_empty_site": "Si", "emptiest_Si_site_before_it_was_emptied": {"neighbours_A": {"Si": [2.58, 2.63, 2.63, 2.63, 2.63, 3.2, 3.2, 3.2, 3.2], "Mo": [2.6, 2.6, 2.6, 2.6, 2.62]}, "next_atom_beyond_those_A": 4.11, "Voronoi_volume_A3": 13.4}, "nearest_atom_to_that_site_now_A": 2.43, "over_the_lowest_form_eV": {"r²SCAN": 3.08}}, {"form": "E", "antisites": ["Si on Mo, 5.2 Å from the empty site"], "element_of_the_empty_site": "Si", "emptiest_Si_site_before_it_was_emptied": {"neighbours_A": {"Si": [2.58, 2.63, 2.63, 2.63, 2.63, 3.2, 3.2, 3.2, 3.2], "Mo": [2.6, 2.6, 2.6, 2.6, 2.62]}, "next_atom_beyond_those_A": 4.11, "Voronoi_volume_A3": 13.4}, "nearest_atom_to_that_site_now_A": 2.47, "over_the_lowest_form_eV": {"r²SCAN": 3.1}}, {"form": "F", "antisites": ["Si on Mo, 5.2 Å from the empty site"], "element_of_the_empty_site": "Si", "emptiest_Si_site_before_it_was_emptied": {"neighbours_A": {"Si": [2.58, 2.63, 2.63, 2.63, 2.63, 3.2, 3.2, 3.2, 3.2], "Mo": [2.6, 2.6, 2.6, 2.6, 2.62]}, "next_atom_beyond_those_A": 4.11, "Voronoi_volume_A3": 13.4}, "nearest_atom_to_that_site_now_A": 2.29, "over_the_lowest_form_eV": {"r²SCAN": 3.38}}, {"form": "G", "antisites": ["Si on Mo, 3.2 Å from the empty site"], "atoms_between_sites": ["Mo"], "element_of_the_empty_site": "Mo", "emptiest_Mo_site_before_it_was_emptied": {"neighbours_A": {"Si": [2.6, 2.6, 2.6, 2.6, 2.6, 2.6, 2.6, 2.6, 2.62, 2.62], "Mo": [3.2, 3.2, 3.2, 3.2]}, "next_atom_beyond_those_A": 4.14, "Voronoi_volume_A3": 13.3}, "nearest_atom_to_that_site_now_A": 1.99, "over_the_lowest_form_eV": {"r²SCAN": 4.78}}, {"form": "H", "antisites": ["Si on Mo, 2.6 Å from the empty site", "Si on Mo, 2.6 Å from the empty site"], "atoms_between_sites": ["Mo"], "element_of_the_empty_site": "Si", "emptiest_Si_site_before_it_was_emptied": {"neighbours_A": {"Si": [2.58, 2.63, 2.63, 2.63, 2.63, 3.2, 3.2, 3.2, 3.2], "Mo": [2.6, 2.6, 2.6, 2.6, 2.62]}, "next_atom_beyond_those_A": 4.11, "Voronoi_volume_A3": 13.4}, "nearest_atom_to_that_site_now_A": 2.28, "over_the_lowest_form_eV": {"r²SCAN": 5.22}}], "main_hops": [{"hop": 1, "between_forms": ["H", "G"], "atoms_that_move_A": [["Si", 1.85]], "Si_at_the_top": {"neighbours_A": {"Si": [2.39, 2.46, 2.56, 2.6, 2.83, 2.93, 2.97], "Mo": [2.41, 2.78]}, "next_atom_beyond_those_A": 3.01, "Voronoi_volume_A3": 15.1, "Bader_charge_e": -0.02}, "top": "Its higher end, as no barrier was found between the two.", "top_over_its_two_ends_eV": {"r²SCAN": [0.0, 0.44]}, "top_over_the_lowest_form_eV": {"r²SCAN": 5.22}}, {"hop": 2, "between_forms": ["G", "D"], "atoms_that_move_A": [["Si", 2.34], ["Mo", 2.0]], "Si_at_the_top": {"neighbours_A": {"Mo": [2.56, 2.61, 2.62, 2.63, 2.69], "Si": [2.57, 2.58, 2.6, 2.68, 3.08, 3.1, 3.22, 3.31]}, "next_atom_beyond_those_A": 3.98, "Voronoi_volume_A3": 14.5, "Bader_charge_e": -0.09}, "top_over_its_two_ends_eV": {"r²SCAN": [1.12, 2.83]}, "top_over_the_lowest_form_eV": {"r²SCAN": 5.9}}], "lowest_route_in_any_direction": {"hops_in_a_repeat": 4, "repeat_A": 3.2, "highest_hop": 2, "migration_barrier_eV": {"r²SCAN": 5.9, "PBEsol": 5.62, "RPBE": 5.33}}}], "at_the_interface": [{"defect": "the Mo vacancy", "searched": {"PET-MAD": {"starts": 789, "forms": 269, "paths": 824}, "r²SCAN": {"forms": 19, "paths": 13, "further_tops_looked_at": 16}}, "forms": [{"form": "A", "emptiest_Mo_site_before_it_was_emptied": {"height_A": -1.19, "neighbours_A": {"Si": [2.57, 2.57, 2.58, 2.58, 2.64, 2.64, 2.65, 2.65], "Ta": [2.79, 2.79], "Mo": [3.16, 3.16]}, "next_atom_beyond_those_A": 3.59, "Voronoi_volume_A3": 14.0}, "nearest_atom_to_that_site_now_A": 2.44, "over_the_lowest_form_eV": {"r²SCAN": 0.0}}, {"form": "B", "emptiest_Mo_site_before_it_was_emptied": {"height_A": -1.25, "neighbours_A": {"Si": [2.53, 2.54, 2.55, 2.59, 2.61, 2.61, 2.63, 2.68], "Ta": [2.72, 2.99, 3.25], "Mo": [3.11, 3.18]}, "next_atom_beyond_those_A": 4.04, "Voronoi_volume_A3": 13.9}, "nearest_atom_to_that_site_now_A": 2.43, "over_the_lowest_form_eV": {"r²SCAN": 0.23}}, {"form": "C", "antisites": ["Si on Mo, 2.6 Å from the empty site"], "element_of_the_empty_site": "Si", "emptiest_Si_site_before_it_was_emptied": {"height_A": -1.15, "neighbours_A": {"Si": [2.53, 2.62, 2.63, 2.72], "Mo": [2.58, 2.61, 2.61, 2.65], "Ta": [2.71, 2.76]}, "next_atom_beyond_those_A": 3.18, "Voronoi_volume_A3": 14.0}, "nearest_atom_to_that_site_now_A": 2.4, "over_the_lowest_form_eV": {"r²SCAN": 0.87}}, {"form": "D", "antisites": ["Si on Mo, 2.7 Å from the empty site"], "element_of_the_empty_site": "Si", "emptiest_Si_site_before_it_was_emptied": {"height_A": -1.15, "neighbours_A": {"Si": [2.53, 2.62, 2.63, 2.72], "Mo": [2.58, 2.61, 2.61, 2.65], "Ta": [2.71, 2.76]}, "next_atom_beyond_those_A": 3.18, "Voronoi_volume_A3": 14.0}, "nearest_atom_to_that_site_now_A": 2.32, "over_the_lowest_form_eV": {"r²SCAN": 0.99}}, {"form": "E", "antisites": ["Si on Mo, 2.6 Å from the empty site"], "element_of_the_empty_site": "Si", "emptiest_Si_site_before_it_was_emptied": {"height_A": -1.17, "neighbours_A": {"Si": [2.47, 2.59, 2.62, 2.74], "Mo": [2.59, 2.61, 2.62, 2.63], "Ta": [2.66, 2.72]}, "next_atom_beyond_those_A": 3.15, "Voronoi_volume_A3": 13.7}, "nearest_atom_to_that_site_now_A": 2.29, "over_the_lowest_form_eV": {"r²SCAN": 1.13}}, {"form": "F", "antisites": ["Si on Mo, 2.6 Å from the empty site"], "element_of_the_empty_site": "Si", "emptiest_Si_site_before_it_was_emptied": {"height_A": -1.17, "neighbours_A": {"Si": [2.47, 2.59, 2.62, 2.74], "Mo": [2.59, 2.61, 2.62, 2.63], "Ta": [2.66, 2.72]}, "next_atom_beyond_those_A": 3.15, "Voronoi_volume_A3": 13.7}, "nearest_atom_to_that_site_now_A": 2.3, "over_the_lowest_form_eV": {"r²SCAN": 1.2}}, {"form": "G", "antisites": ["Si on Mo, 2.5 Å from the empty site"], "element_of_the_empty_site": "Si", "emptiest_Si_site_before_it_was_emptied": {"height_A": -1.09, "neighbours_A": {"Si": [2.53, 2.59, 2.68, 2.72], "Mo": [2.53, 2.64, 2.67, 2.68], "Ta": [2.63, 2.85, 3.08]}, "next_atom_beyond_those_A": 3.17, "Voronoi_volume_A3": 14.0}, "nearest_atom_to_that_site_now_A": 2.43, "over_the_lowest_form_eV": {"r²SCAN": 1.32}}, {"form": "H", "antisites": ["Si on Mo, 2.6 Å from the empty site"], "element_of_the_empty_site": "Si", "emptiest_Si_site_before_it_was_emptied": {"height_A": -1.09, "neighbours_A": {"Si": [2.53, 2.59, 2.68, 2.72], "Mo": [2.53, 2.64, 2.67, 2.68], "Ta": [2.63, 2.85, 3.08]}, "next_atom_beyond_those_A": 3.17, "Voronoi_volume_A3": 14.0}, "nearest_atom_to_that_site_now_A": 2.29, "over_the_lowest_form_eV": {"r²SCAN": 1.41}}, {"form": "I", "antisites": ["Mo on Si, 2.6 Å from the empty site", "Si on Mo, 4.6 Å from the empty site"], "element_of_the_empty_site": "Mo", "emptiest_Mo_site_before_it_was_emptied": {"height_A": -1.19, "neighbours_A": {"Si": [2.57, 2.57, 2.58, 2.58, 2.64, 2.64, 2.65, 2.65], "Ta": [2.79, 2.79], "Mo": [3.16, 3.16]}, "next_atom_beyond_those_A": 3.59, "Voronoi_volume_A3": 14.0}, "nearest_atom_to_that_site_now_A": 2.12, "over_the_lowest_form_eV": {"r²SCAN": 1.65}}, {"form": "J", "antisites": ["Mo on Si, 2.6 Å from the empty site", "Si on Mo, 4.5 Å from the empty site"], "element_of_the_empty_site": "Mo", "emptiest_Mo_site_before_it_was_emptied": {"height_A": -1.25, "neighbours_A": {"Si": [2.53, 2.54, 2.55, 2.59, 2.61, 2.61, 2.63, 2.68], "Ta": [2.72, 2.99, 3.25], "Mo": [3.11, 3.18]}, "next_atom_beyond_those_A": 4.04, "Voronoi_volume_A3": 13.9}, "nearest_atom_to_that_site_now_A": 2.27, "over_the_lowest_form_eV": {"r²SCAN": 1.96}}, {"form": "K", "antisites": ["Mo on Si, 2.6 Å from the empty site", "Si on Mo, 4.5 Å from the empty site"], "element_of_the_empty_site": "Mo", "emptiest_Mo_site_before_it_was_emptied": {"height_A": -1.19, "neighbours_A": {"Si": [2.57, 2.57, 2.58, 2.58, 2.64, 2.64, 2.65, 2.65], "Ta": [2.79, 2.79], "Mo": [3.16, 3.16]}, "next_atom_beyond_those_A": 3.59, "Voronoi_volume_A3": 14.0}, "nearest_atom_to_that_site_now_A": 2.4, "over_the_lowest_form_eV": {"r²SCAN": 1.97}}, {"form": "L", "antisites": ["Si on Mo, 4.6 Å from the empty site"], "atoms_between_sites": ["Mo", "Si"], "element_of_the_empty_site": "Mo", "emptiest_Mo_site_before_it_was_emptied": {"height_A": -1.25, "neighbours_A": {"Si": [2.53, 2.54, 2.55, 2.59, 2.61, 2.61, 2.63, 2.68], "Ta": [2.72, 2.99, 3.25], "Mo": [3.11, 3.18]}, "next_atom_beyond_those_A": 4.04, "Voronoi_volume_A3": 13.9}, "nearest_atom_to_that_site_now_A": 2.1, "over_the_lowest_form_eV": {"r²SCAN": 2.1}}, {"form": "M", "antisites": ["Mo on Si, 2.5 Å from the empty site", "Si on Mo, 2.6 Å from the empty site", "Si on Mo, 2.7 Å from the empty site"], "element_of_the_empty_site": "Si", "emptiest_Si_site_before_it_was_emptied": {"height_A": -1.15, "neighbours_A": {"Si": [2.53, 2.62, 2.63, 2.72], "Mo": [2.58, 2.61, 2.61, 2.65], "Ta": [2.71, 2.76]}, "next_atom_beyond_those_A": 3.18, "Voronoi_volume_A3": 14.0}, "nearest_atom_to_that_site_now_A": 1.88, "over_the_lowest_form_eV": {"r²SCAN": 2.17}}, {"form": "N", "antisites": ["Mo on Si, 2.7 Å from the empty site", "Si on Mo, 2.6 Å from the empty site", "Si on Mo, 2.7 Å from the empty site"], "element_of_the_empty_site": "Si", "emptiest_Si_site_before_it_was_emptied": {"height_A": -1.09, "neighbours_A": {"Si": [2.53, 2.59, 2.68, 2.72], "Mo": [2.53, 2.64, 2.67, 2.68], "Ta": [2.63, 2.85, 3.08]}, "next_atom_beyond_those_A": 3.17, "Voronoi_volume_A3": 14.0}, "nearest_atom_to_that_site_now_A": 2.08, "over_the_lowest_form_eV": {"r²SCAN": 2.43}}, {"form": "O", "antisites": ["Mo on Si, 2.5 Å from the empty site", "Si on Mo, 4.6 Å from the empty site"], "element_of_the_empty_site": "Mo", "emptiest_Mo_site_before_it_was_emptied": {"height_A": -1.25, "neighbours_A": {"Si": [2.53, 2.54, 2.55, 2.59, 2.61, 2.61, 2.63, 2.68], "Ta": [2.72, 2.99, 3.25], "Mo": [3.11, 3.18]}, "next_atom_beyond_those_A": 4.04, "Voronoi_volume_A3": 13.9}, "nearest_atom_to_that_site_now_A": 2.35, "over_the_lowest_form_eV": {"r²SCAN": 2.57}}], "main_hops": [{"hop": 1, "between_forms": ["C", "K"], "atoms_that_move_A": [["Mo", 2.39]], "Mo_at_the_top": {"height_A": -1.08, "neighbours_A": {"Si": [2.45, 2.48, 2.57], "Ta": [2.7, 2.9, 3.07], "Mo": [2.87]}, "next_atom_beyond_those_A": 3.12, "Voronoi_volume_A3": 17.6, "Bader_charge_e": 0.08}, "top_over_its_two_ends_eV": {"r²SCAN": [2.39, 1.3]}, "top_over_the_lowest_form_eV": {"r²SCAN": 3.27}}, {"hop": 2, "between_forms": ["N", "K"], "atoms_that_move_A": [["Si", 2.63]], "Si_at_the_top": {"height_A": -0.72, "neighbours_A": {"Mo": [2.28], "Si": [2.29, 2.58], "Ta": [2.42, 2.61]}, "next_atom_beyond_those_A": 2.95, "Voronoi_volume_A3": 16.4, "Bader_charge_e": -0.4}, "top_over_its_two_ends_eV": {"r²SCAN": [0.93, 1.39]}, "top_over_the_lowest_form_eV": {"r²SCAN": 3.36}}, {"hop": 3, "between_forms": ["M", "O"], "atoms_that_move_A": [["Si", 2.78]], "Si_at_the_top": {"height_A": -0.84, "neighbours_A": {"Mo": [2.27], "Si": [2.32, 2.53], "Ta": [2.44, 2.77, 2.77]}, "next_atom_beyond_those_A": 3.08, "Voronoi_volume_A3": 16.2, "Bader_charge_e": -0.3}, "top_over_its_two_ends_eV": {"r²SCAN": [1.36, 0.96]}, "top_over_the_lowest_form_eV": {"r²SCAN": 3.53}}, {"hop": 4, "between_forms": ["G", "L"], "atoms_that_move_A": [["Mo", 2.36], ["Si", 2.15]], "Mo_at_the_top": {"height_A": -1.39, "neighbours_A": {"Si": [2.38, 2.38, 2.45, 2.59], "Ta": [2.75]}, "next_atom_beyond_those_A": 3.02, "Voronoi_volume_A3": 16.7, "Bader_charge_e": 0.09}, "top_over_its_two_ends_eV": {"r²SCAN": [2.46, 1.67]}, "top_over_the_lowest_form_eV": {"r²SCAN": 3.77}}, {"hop": 5, "between_forms": ["J", "A"], "atoms_that_move_A": [["Si", 2.87], ["Mo", 2.58]], "Si_at_the_top": {"height_A": -0.72, "neighbours_A": {"Mo": [2.36], "Si": [2.45, 2.54, 2.77, 2.87], "Ta": [2.48, 2.55, 2.86]}, "next_atom_beyond_those_A": 3.2, "Voronoi_volume_A3": 14.8, "Bader_charge_e": -0.29, "moment_muB": 0.01}, "top_over_its_two_ends_eV": {"r²SCAN": [1.91, 3.87]}, "top_over_the_lowest_form_eV": {"r²SCAN": 3.87}}, {"hop": 6, "between_forms": ["I", "F"], "atoms_that_move_A": [["Mo", 2.55], ["Si", 2.36]], "Mo_at_the_top": {"height_A": -1.33, "neighbours_A": {"Si": [2.4, 2.4, 2.42, 2.61], "Ta": [2.82, 2.88]}, "next_atom_beyond_those_A": 3.05, "Voronoi_volume_A3": 16.1, "Bader_charge_e": 0.03}, "top_over_its_two_ends_eV": {"r²SCAN": [2.25, 2.71]}, "top_over_the_lowest_form_eV": {"r²SCAN": 3.9}}], "lowest_route_along_[-111]": {"hops_in_a_repeat": 16, "repeat_A": {"[-111]": 13.55, "the normal to [-111]": 0.0}, "highest_hop": 5, "migration_barrier_eV": {"r²SCAN": 3.87, "PBEsol": 3.7, "RPBE": 3.53}}, "lowest_route_along_the_normal_to_[-111]": {"hops_in_a_repeat": 10, "repeat_A": {"[-111]": 2.27, "the normal to [-111]": 3.92}, "highest_hop": 6, "migration_barrier_eV": {"r²SCAN": 3.9, "PBEsol": 3.79, "RPBE": 3.57}}}], "result": {"in the perfect crystal": {"migration_barrier_eV": {"r²SCAN": 5.9, "PBEsol": 5.62, "RPBE": 5.33}}, "along [-111]": {"migration_barrier_eV": {"r²SCAN": 3.87, "PBEsol": 3.7, "RPBE": 3.53}}, "along the normal to [-111]": {"migration_barrier_eV": {"r²SCAN": 3.9, "PBEsol": 3.79, "RPBE": 3.57}}, "segregation_energy_eV_negative_if_bound": {"r²SCAN": -1.22, "PBEsol": -1.03, "RPBE": -1.0}, "easiest_top_over_the_lowest_state_in_the_perfect_crystal_eV": {"r²SCAN": 2.65, "PBEsol": 2.67, "RPBE": 2.53}, "easiest_direction_less_the_perfect_crystal_eV": {"r²SCAN": -2.03, "PBEsol": -1.92, "RPBE": -1.8}, "agreement": "The methods agree on the sign. In r²SCAN, PBEsol and RPBE the migration barrier is lower along the interface. They span 0.23 eV, or 11% of the largest.", "with_the_segregation_energy_counted": {"about": "That difference plus the segregation energy is the change in the activation energy of the flux that this defect carries, while it's dilute and in equilibrium with the perfect crystal. A strongly bound one soon fills its sites, and then gains less. Another defect may carry more.", "easiest_direction_less_the_perfect_crystal_eV": {"r²SCAN": -3.25, "PBEsol": -2.95, "RPBE": -2.8}, "agreement": "The methods agree on the sign. In r²SCAN, PBEsol and RPBE that flux has a lower activation energy along the interface. They span 0.45 eV, or 14% of the largest."}, "log10_rates": {"about": "The common logarithm of (kT/h) exp(−E/kT), per second, with that migration barrier as E. The prefactor is assumed, and entropies and correlation are left out, so it may be off by a few powers of ten. It's for a defect that is already there.", "at_100_C": {"easiest direction": {"r²SCAN": -39.4, "PBEsol": -37.1, "RPBE": -34.8, "spread": 4.6}, "perfect crystal": {"r²SCAN": -66.8, "PBEsol": -63.0, "RPBE": -59.1, "spread": 7.7}}, "at_400_C": {"easiest direction": {"r²SCAN": -15.8, "PBEsol": -14.6, "RPBE": -13.3, "spread": 2.5}, "perfect crystal": {"r²SCAN": -31.0, "PBEsol": -28.9, "RPBE": -26.8, "spread": 4.2}}}}, "structures": {"of": "the Mo vacancy, at the interface, relaxed in r²SCAN", "cell_A": [[-4.5389, 7.8367, 0.0], [-9.0132, -7.8367, 0.0], [0.0, 0.0, 23.0665]], "interface_at_z_A": 11.53, "symbols": "Si Si Si Si Si Si Ta Ta Ta Ta Ta Ta Ta Si Si Si Si Si Si Ta Ta Ta Ta Ta Ta Ta Mo Mo Mo Mo Mo Mo Si Si Si Si Si Si Si Si Si Si Si Si Si Si Si Si Si Si Si Si Si Si Si Si Si Si Si Si Si Si Ta Ta Ta Ta Ta Ta Ta Ta Ta Ta Ta Ta Ta Ta Ta Ta Ta Ta Ta Ta Ta Si Si Si Si Si Si Si Si Si Si Si Si Si Si Si Si Si Si Si Si Si Si Si Si Si Si Si Si Si Si Ta Ta Ta Ta Ta Ta Ta Ta Ta Ta Ta Ta Ta Ta Ta Ta Ta Ta Ta Ta Ta Mo Mo Mo Mo Mo Mo Mo Mo Mo Mo Mo Mo Mo Mo Mo Mo Mo Mo Mo Mo Mo Mo Mo Mo Mo Mo Mo Mo Mo", "lowest_form_A": [[4.13, 6.5, 22.04], [4.17, 3.78, 22.1], [6.46, 10.2, 22.12], [6.4, 7.73, 22.12], [1.95, 2.39, 22.1], [-0.28, 3.59, 22.04], [5.0, 8.04, 19.82], [7.56, 7.0, 19.84], [-1.15, 2.05, 19.82], [-0.79, 4.87, 19.8], [1.75, 3.68, 19.73], [2.1, 6.41, 19.73], [4.64, 5.22, 19.8], [6.4, 2.58, 22.04], [6.44, -0.14, 22.1], [8.73, 6.28, 22.12], [8.67, 3.81, 22.12], [4.22, -1.53, 22.1], [1.99, -0.33, 22.04], [7.27, 4.12, 19.82], [9.84, 3.08, 19.84], [1.12, -1.87, 19.82], [1.48, 0.95, 19.8], [4.02, -0.24, 19.73], [4.37, 2.49, 19.73], [6.91, 1.3, 19.8], [1.92, 5.04, 22.15], [4.14, 9.02, 22.21], [-0.3, 1.06, 22.21], [4.19, 1.12, 22.15], [6.42, 5.1, 22.21], [1.97, -2.85, 22.21], [3.04, 8.33, 1.32], [3.04, 5.71, 1.3], [7.56, 8.31, 1.34], [5.3, 9.61, 1.33], [0.81, 4.37, 1.3], [0.81, 1.76, 1.32], [4.19, 6.36, 3.58], [4.17, 3.73, 3.58], [6.44, 10.28, 3.59], [6.42, 7.65, 3.59], [1.95, 2.44, 3.58], [-0.34, 3.73, 3.58], [3.05, 8.32, 5.86], [3.04, 5.69, 5.85], [7.58, 8.32, 5.86], [5.29, 9.61, 5.86], [0.81, 4.39, 5.85], [0.8, 1.78, 5.87], [4.17, 6.38, 8.11], [4.13, 3.72, 8.15], [6.43, 10.28, 8.11], [6.44, 7.66, 8.11], [1.98, 2.44, 8.15], [-0.31, 3.72, 8.13], [2.95, 8.47, 10.47], [3.05, 5.78, 10.31], [7.6, 8.23, 10.39], [5.27, 9.7, 10.38], [0.95, 4.31, 10.43], [0.87, 1.58, 10.54], [0.32, 2.89, 12.72], [0.59, 5.63, 12.74], [3.2, 4.43, 12.56], [3.52, 7.15, 12.69], [6.17, 6.1, 12.7], [6.43, 8.98, 12.67], [-0.05, 0.07, 12.7], [7.87, 9.81, 15.08], [-0.82, 4.78, 15.1], [1.76, 3.65, 15.04], [2.09, 6.44, 15.06], [4.67, 5.29, 15.04], [4.99, 8.1, 15.07], [7.56, 7.0, 15.11], [6.43, 8.96, 17.41], [9.0, 7.86, 17.43], [0.31, 2.82, 17.39], [0.62, 5.6, 17.39], [3.23, 4.48, 17.37], [3.54, 7.26, 17.38], [6.13, 6.15, 17.43], [5.31, 4.41, 1.32], [5.31, 1.8, 1.3], [9.83, 4.39, 1.33], [7.57, 5.69, 1.34], [3.08, 0.45, 1.3], [3.08, -2.16, 1.32], [6.46, 2.44, 3.58], [6.44, -0.19, 3.58], [8.71, 6.36, 3.59], [8.69, 3.73, 3.59], [4.22, -1.48, 3.58], [1.93, -0.19, 3.58], [5.31, 4.39, 5.87], [5.31, 1.78, 5.85], [9.84, 4.39, 5.86], [7.55, 5.69, 5.86], [3.08, 0.48, 5.85], [3.07, -2.15, 5.86], [6.43, 2.45, 8.13], [6.45, -0.15, 8.14], [8.7, 6.34, 8.11], [8.7, 3.73, 8.11], [4.2, -1.51, 8.14], [1.95, -0.21, 8.11], [5.25, 4.58, 10.54], [5.17, 1.86, 10.43], [9.86, 4.31, 10.38], [7.53, 5.77, 10.39], [3.07, 0.39, 10.31], [3.16, -2.3, 10.47], [2.6, -0.98, 12.69], [2.92, 1.74, 12.56], [5.53, 0.54, 12.74], [5.8, 3.28, 12.72], [8.41, 2.14, 12.69], [8.7, 5.03, 12.67], [2.25, -3.81, 12.69], [10.14, 5.9, 15.07], [1.45, 0.88, 15.04], [4.03, -0.27, 15.06], [4.35, 2.52, 15.04], [6.94, 1.39, 15.1], [7.26, 4.19, 15.08], [9.84, 3.08, 15.1], [8.7, 5.04, 17.41], [11.28, 3.94, 17.43], [2.58, -1.09, 17.38], [2.89, 1.69, 17.37], [5.49, 0.57, 17.39], [5.81, 3.35, 17.39], [8.39, 2.23, 17.43], [3.06, 3.08, 1.3], [5.3, 7.02, 1.33], [-1.45, 3.07, 1.33], [1.92, 5.05, 3.58], [4.17, 8.96, 3.6], [-0.32, 1.12, 3.6], [3.06, 3.08, 5.84], [5.31, 7.0, 5.85], [-1.45, 3.08, 5.85], [1.92, 5.04, 8.12], [4.16, 8.99, 8.11], [-0.27, 1.12, 8.15], [5.28, 7.09, 10.29], [-1.41, 3.02, 10.3], [5.33, -0.83, 1.3], [7.56, 3.1, 1.33], [0.82, -0.85, 1.33], [4.2, 1.12, 3.58], [6.44, 5.04, 3.6], [1.95, -2.8, 3.6], [5.33, -0.83, 5.87], [7.57, 3.09, 5.85], [0.81, -0.84, 5.85], [4.19, 1.13, 8.12], [6.39, 5.05, 8.15], [1.95, -2.82, 8.11], [5.33, -0.83, 10.33], [7.52, 3.15, 10.3], [0.84, -0.92, 10.29]], "top_of_the_easiest_route_A": [[4.13, 6.5, 22.04], [4.17, 3.78, 22.1], [6.46, 10.2, 22.12], [6.4, 7.73, 22.12], [1.95, 2.39, 22.1], [-0.28, 3.59, 22.04], [5.0, 8.04, 19.82], [7.56, 7.0, 19.84], [-1.15, 2.05, 19.82], [-0.79, 4.87, 19.8], [1.75, 3.68, 19.73], [2.1, 6.41, 19.73], [4.64, 5.22, 19.8], [6.4, 2.58, 22.04], [6.44, -0.14, 22.1], [8.73, 6.28, 22.12], [8.67, 3.81, 22.12], [4.22, -1.53, 22.1], [1.99, -0.33, 22.04], [7.27, 4.12, 19.82], [9.84, 3.08, 19.84], [1.12, -1.87, 19.82], [1.48, 0.95, 19.8], [4.02, -0.24, 19.73], [4.37, 2.49, 19.73], [6.91, 1.3, 19.8], [1.92, 5.04, 22.15], [4.14, 9.02, 22.21], [-0.3, 1.06, 22.21], [4.19, 1.12, 22.15], [6.42, 5.1, 22.21], [1.97, -2.85, 22.21], [3.05, 8.31, 1.32], [3.05, 5.7, 1.3], [7.57, 8.3, 1.33], [5.31, 9.6, 1.33], [0.82, 4.36, 1.3], [0.82, 1.74, 1.32], [4.21, 6.33, 3.58], [4.19, 3.7, 3.57], [6.46, 10.25, 3.58], [6.44, 7.62, 3.59], [1.96, 2.41, 3.58], [-0.32, 3.7, 3.58], [3.08, 8.26, 5.81], [3.06, 5.64, 5.86], [7.61, 8.28, 5.86], [5.32, 9.58, 5.83], [0.84, 4.35, 5.85], [0.83, 1.74, 5.87], [4.19, 6.3, 8.13], [4.19, 3.64, 8.17], [6.46, 10.24, 8.09], [6.47, 7.61, 8.1], [2.01, 2.38, 8.13], [-0.29, 3.68, 8.13], [2.99, 8.42, 10.43], [3.06, 5.75, 10.42], [7.57, 8.26, 10.4], [5.26, 9.7, 10.28], [0.84, 4.34, 10.45], [0.83, 1.59, 10.56], [0.22, 2.96, 12.74], [0.57, 5.72, 12.75], [3.12, 4.52, 12.76], [3.45, 7.28, 12.7], [6.15, 6.23, 12.75], [6.34, 9.07, 12.65], [-0.1, 0.13, 12.73], [7.81, 9.87, 15.08], [-0.85, 4.85, 15.12], [1.7, 3.71, 15.11], [2.06, 6.52, 15.07], [4.64, 5.37, 15.1], [4.95, 8.18, 15.05], [7.53, 7.06, 15.12], [6.4, 9.0, 17.4], [8.97, 7.88, 17.44], [0.28, 2.85, 17.4], [0.61, 5.64, 17.4], [3.22, 4.51, 17.41], [3.52, 7.3, 17.38], [6.11, 6.18, 17.44], [5.32, 4.4, 1.32], [5.32, 1.78, 1.29], [9.85, 4.38, 1.32], [7.58, 5.68, 1.33], [3.08, 0.44, 1.29], [3.09, -2.17, 1.32], [6.48, 2.42, 3.56], [6.46, -0.22, 3.56], [8.72, 6.33, 3.59], [8.72, 3.71, 3.55], [4.23, -1.51, 3.58], [1.94, -0.22, 3.58], [5.34, 4.36, 5.86], [5.31, 1.71, 5.76], [9.86, 4.36, 5.87], [7.58, 5.65, 5.88], [3.09, 0.43, 5.84], [3.08, -2.19, 5.86], [6.53, 2.33, 7.78], [6.47, -0.22, 8.12], [8.72, 6.31, 8.13], [8.68, 3.67, 8.19], [4.22, -1.56, 8.12], [1.99, -0.23, 8.13], [5.4, 4.78, 10.7], [3.72, 2.99, 10.82], [9.85, 4.26, 10.49], [7.59, 5.82, 10.44], [3.27, 0.52, 10.41], [3.15, -2.29, 10.47], [2.58, -0.95, 12.68], [2.71, 1.78, 12.74], [5.42, 0.69, 12.58], [5.76, 3.4, 12.78], [8.31, 2.29, 12.49], [8.71, 5.14, 12.72], [2.25, -3.73, 12.73], [10.12, 5.95, 15.1], [1.4, 0.91, 15.11], [3.99, -0.2, 15.05], [4.3, 2.57, 15.1], [6.91, 1.46, 15.0], [7.23, 4.26, 15.08], [9.77, 3.13, 15.06], [8.69, 5.06, 17.42], [11.25, 3.97, 17.44], [2.56, -1.07, 17.39], [2.87, 1.71, 17.4], [5.48, 0.6, 17.37], [5.8, 3.38, 17.4], [8.37, 2.26, 17.41], [3.07, 3.07, 1.3], [5.3, 7.01, 1.33], [-1.44, 3.05, 1.33], [1.94, 5.01, 3.58], [4.19, 8.93, 3.58], [-0.3, 1.1, 3.6], [3.09, 3.05, 5.85], [5.33, 6.96, 5.87], [-1.43, 3.05, 5.85], [1.96, 4.97, 8.15], [4.18, 8.93, 8.06], [-0.25, 1.09, 8.15], [5.26, 7.12, 10.27], [-1.44, 3.01, 10.28], [5.34, -0.85, 1.29], [7.58, 3.09, 1.32], [0.83, -0.86, 1.33], [4.21, 1.09, 3.56], [6.45, 5.02, 3.59], [1.97, -2.82, 3.59], [5.35, -0.89, 5.84], [7.61, 3.06, 5.78], [0.83, -0.87, 5.85], [4.23, 1.03, 8.03], [6.46, 4.99, 8.17], [1.94, -2.86, 8.14], [5.36, -0.86, 10.29], [5.89, 2.47, 10.05], [0.88, -0.91, 10.31]]}, "run_times": ["search for forms and paths on the learned potential PET-MAD (163 atoms): 13,576 s on 16 vCPUs (AMD EPYC).", "r²SCAN relaxations of forms, paths and saddles in the DFT code, 54 runs (80 to 163 atoms): 138 to 5,657 s each on 8 vCPUs (AMD EPYC, Intel Xeon).", "search for forms and paths on the learned potential PET-MAD, 15 runs (80 to 163 atoms): 4 to 2,717 s each on 8 vCPUs (AMD EPYC, Intel Xeon).", "r²SCAN single point, with a search for lower electronic states, in the DFT code, 22 runs (163 to 164 atoms): 50 to 63 s each on one H200.", "PBEsol stresses of the perfect crystal, for its lattice, in the DFT code (3 atoms): 20 s on 16 vCPUs (AMD EPYC).", "PBEsol single point, with a search for lower electronic states, in the DFT code, 4 runs (163 to 164 atoms): 21 to 30 s each on one H200.", "RPBE stresses of the perfect crystal, for its lattice, in the DFT code (3 atoms): 19 s on 16 vCPUs (AMD EPYC).", "RPBE single point, with a search for lower electronic states, in the DFT code, 3 runs (163 atoms): 21 to 31 s each on one H200.", "RPBE single point, with a search for lower electronic states, in the DFT code, 3 runs (164 to 432 atoms): 25 to 32 s each on one H100.", "r²SCAN single point, with a search for lower electronic states, in the DFT code, 11 runs (80 to 81 atoms): 213 to 501 s each on 8 vCPUs (AMD EPYC).", "PBEsol single point, with a search for lower electronic states, in the DFT code, 4 runs (80 to 81 atoms): 78 to 147 s each on 8 vCPUs (AMD EPYC, Intel Xeon).", "RPBE single point, with a search for lower electronic states, in the DFT code, 4 runs (80 to 81 atoms): 91 to 142 s each on 8 vCPUs (AMD EPYC).", "r²SCAN relaxation (80 atoms): 47 s on 8 vCPUs (AMD EPYC).", "rev-vdW-DF2 stresses of the perfect crystal, for its lattice, in the DFT code (3 atoms): 36 s on 16 vCPUs (Intel Xeon).", "rev-vdW-DF2 single point, with a search for lower electronic states, in the DFT code, 2 runs (80 to 81 atoms): 110 to 112 s each on 8 vCPUs (AMD EPYC).", "r²SCAN relaxation (431 atoms): 21 s on one H100.", "r²SCAN single point, with a search for lower electronic states, in the DFT code, 2 runs (431 to 432 atoms): 69 to 71 s each on one H100.", "PBEsol single point, with a search for lower electronic states, in the DFT code, 2 runs (431 to 432 atoms): 27 to 35 s each on one H100.", "rev-vdW-DF2 single point, with a search for lower electronic states, in the DFT code, 2 runs (431 to 432 atoms): 30 to 34 s each on one H100."]}